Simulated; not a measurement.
{"formula": "SrPtP2O7", "space_group": "Imma", "property": "orbital make-up of the electronic states", "method": {"name": "r²SCAN, with Löwdin's projections of the states", "program": "our DFT code", "known_error": "In our tests on 61 crystals, our DFT code and VASP agreed within 0.05 eV on a centre and 1 point on a share nine times in ten, but another choice of orbitals often changes a share by 10 to 60% of itself, and typically moves a centre by 0.1 eV, or by 0.3 for an early metal's d and 0.7 for a metal's p."}, "notes": ["Our DFT code projects the states on free atoms' orbitals, made orthogonal by Löwdin's method, and our own script averages over energy, so counts and shares are approximate.", "A shell's centre is the mean energy of the middle 80% of its filled states, over all its element's atoms, and its marks are the means around their 10% and 90% points. Its count includes its share of the bonds, so a formally empty shell has one too.", "What a shell has below the lowest energy that is counted, as in the 2s bands of N, O and F, is left out, so its count can be short.", "Energies are from the valence-band top, and states are counted down to −12 eV. A shell may have gaps between its marks, so its centre is a mean and needn't be a level. Weight in a distant band can pull a mark far out, and the centre too.", "The shares of the highest filled and the lowest empty state are means over any states that are degenerate with them. Those within 0.3 eV can differ, since a flatter band nearby can outweigh that state.", "The rest of the states lies in shells that aren't named, such as most elements' outer s, or in no orbital, as between the atoms. Most metals' empty p shells aren't projected on, so their neighbours' counts and shares take in part of that weight.", "The empty d shell of Sr is projected on for the shares, and not for the counts.", "The d shell of Sr is wide enough to take in part of the neighbours' states, so its weight in the filled states can be too high.", "These states are calculated without spin–orbit coupling, which would split Pt 5d."], "caution": "The crystal's structure or ground state is in some doubt; see the notes after the results.", "values": {"filled_shells": {"Pt 5d": {"electrons_per_atom": 8.4, "centre_eV": -3.34, "lower_mark_eV": -7.8, "upper_mark_eV": -1.6}, "P 3p": {"electrons_per_atom": 1.0, "centre_eV": -8.19, "lower_mark_eV": -9.8, "upper_mark_eV": -5.0}, "O 2p": {"electrons_per_atom": 4.9, "centre_eV": -6.06, "lower_mark_eV": -9.3, "upper_mark_eV": -3.8}}, "shares_within_0.3_eV_of_the_valence_band_top_percent": {"Pt 5d": 82, "O 2p": 9, "the rest": 9}, "shares_within_0.3_eV_of_the_conduction_band_bottom_percent": {"Pt 5d": 57, "O 2p": 28, "P 3p": 3, "Sr 4d": 2, "the rest": 10}, "shares_of_the_highest_filled_state_percent": {"Pt 5d": 83, "O 2p": 10, "the rest": 7}, "shares_of_the_lowest_empty_state_percent": {"Pt 5d": 57, "O 2p": 25, "P 3p": 5, "Sr 4d": 2, "the rest": 12}}, "structure": {"cell": {"a": 6.052, "b": 13.404, "c": 7.44}, "sites": [["Sr", "4a", 0, 0, 0], ["Pt", "4c", 0.25, 0.25, 0.25], ["P", "8h", 0, 0.1429, 0.5522], ["O", "4e", 0, 0.25, 0.6505], ["O", "8h", 0, 0.0629, 0.6898], ["O", "16j", 0.2128, 0.1402, 0.4369]], "relaxed_in": "r²SCAN", "starting_structure": "a guess, made by putting other elements into another crystal's structure, and relaxing or resizing it with learned potentials"}, "ground_state": {"method": "r²SCAN", "program": "our DFT code", "energy_above_hull_meV_per_atom": 3, "magnetic_order": "none"}, "notes_on_the_results": {"notes": ["The remaining notes are on the crystal's structure and ground state.", "The crystal's relaxation began in space group Pnma with 44 atoms in the primitive cell, and ended within 0.03 Å of the higher symmetry of space group Imma.", "In our tests on compounds of Rh, Ir, Pd, Pt or Au with oxygen or a halogen, so narrow a gap in r²SCAN was typically 45 to 65% narrower than HSE06's, which may itself be too wide."]}, "run_times": {"this_property": ["Our DFT code, r²SCAN single point with density of states, 2 runs (22 atoms, 6×6×6 k-mesh, 10×10×10 k-mesh for the density of states): 38 to 43 s each on 16 vCPUs (AMD EPYC).", "Of these, the runs added for the analysis of the shells (methods run: r²SCAN) used 11 vCPU-minutes.", "Of these, the runs added for the analysis of the band edges (methods run: r²SCAN) used 10 vCPU-minutes.", "A calculation may also rest on runs that weren't added for it."]}}